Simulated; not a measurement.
{"formula": "NiPTe", "space_group": "Pmn2_1", "property": "orbital make-up of the electronic states", "method": {"name": "r²SCAN, with Löwdin's projections of the states", "program": "our DFT code", "known_error": "In our tests on 61 crystals, our DFT code and VASP agreed within 0.05 eV on a centre and 1 point on a share nine times in ten, but another choice of orbitals often changes a share by 10 to 60% of itself, and typically moves a centre by 0.1 eV, or by 0.3 for an early metal's d and 0.7 for a metal's p."}, "notes": ["Our DFT code projects the states on free atoms' orbitals, made orthogonal by Löwdin's method, and our own script averages over energy, so counts and shares are approximate.", "A shell's centre is the mean energy of the middle 80% of its filled states, over all its element's atoms, and its marks are the means around their 10% and 90% points. Its count includes its share of the bonds, so a formally empty shell has one too.", "Energies are from the Fermi level, and states are counted down to −12 eV, or −17 for P 3p, Te 5s and Te 5p. A shell may have gaps between its marks, so its centre is a mean and needn't be a level. Weight in a distant band can pull a mark far out, and the centre too.", "Densities of states are of both spins, and are converged to about 5%, except beside narrow peaks and in dips. Those at the Fermi level are averaged over about 0.1 eV, so beside a steep edge they take in its tail.", "The rest of the states lies in shells that aren't named, such as most elements' outer s, or in no orbital, as between the atoms. Most metals' empty p shells aren't projected on, so their neighbours' counts and shares take in part of that weight.", "These states are calculated without spin–orbit coupling, which would split Te 5p."], "structure": {"cell": {"a": 3.722, "b": 4.914, "c": 5.922}, "sites": [["P", "2a", 0, 0.0312, 0], ["Ni", "2a", 0, 0.2045, 0.3628], ["Te", "2a", 0, 0.454, 0.7423]], "relaxed_in": "r²SCAN", "starting_structure": "a guess, made by putting other elements into a known structure and scaling its cell"}, "values": {"filled_shells": {"P 3p": {"electrons_per_atom": 3.6, "centre_eV": -4.06, "lower_mark_eV": -7.5, "upper_mark_eV": -1.4}, "Ni 3d": {"electrons_per_atom": 8.8, "centre_eV": -2.76, "lower_mark_eV": -4.3, "upper_mark_eV": -1.4}, "Te 5s": {"electrons_per_atom": 1.9, "centre_eV": -12.22, "lower_mark_eV": -14.2, "upper_mark_eV": -6.6}, "Te 5p": {"electrons_per_atom": 4.0, "centre_eV": -4.3, "lower_mark_eV": -8.0, "upper_mark_eV": -1.3}}, "states_at_the_fermi_level_per_eV_per_atom": 0.54, "mean_states_per_eV_per_atom_in_ranges_from_the_fermi_level": {"−1.5 to 0 eV": 0.37, "−0.3 to 0 eV": 0.52, "0 to 0.3 eV": 0.52, "0 to 1.5 eV": 0.53}, "shares_at_the_fermi_level_percent": {"Ni 3d": 43, "P 3p": 23, "Te 5p": 21, "Te 5s": 4, "the rest": 9}, "states_at_the_fermi_level_per_eV_per_atom_of_its_element": {"P 3p": 0.38, "Ni 3d": 0.7, "Te 5s": 0.06, "Te 5p": 0.35}}, "ground_state": {"method": "r²SCAN", "program": "our DFT code", "energy_above_hull_meV_per_atom": 161, "magnetic_order": "none"}, "notes_on_the_results": {"notes": ["Within 1.5 eV of the Fermi level the density of states, per eV and atom and averaged over about 0.1 eV, is highest (0.65) at +0.85 eV. Within 1.5 eV of the Fermi level it is lowest (0.23) at −0.85 eV."]}, "run_times": {"this_property": ["Our DFT code, r²SCAN single point with density of states (6 atoms, 420 k-points, 2,772-point k-mesh for the density of states): 30 s on 16 vCPUs (AMD EPYC)."]}}